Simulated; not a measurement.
{"material": "amorphous As₄₉Se₅₁", "family": "chalcogenide glasses", "design": {"Ge": 0, "As": 49, "Sb": 0, "Si": 0, "Ga": 0, "chalcogens": {"Se": 100}}, "nominal_atomic_percent": {"As": 49, "Se": 51.0}, "method": "One small cell of this glass, which a learned potential quenched from the melt. r²SCAN-D3 in the DFT code relaxed the atoms without spin, in a cell whose volume the potential had set, and HSE06 was run on the result. A gap lies between a cell's highest filled and lowest empty levels at Γ. The gap without tail states leaves about four orbitals per hundred atoms out of each band. The formation energy is from the elements' crystals, with no correction. The quench is many orders of magnitude faster than any real melt's, and the glass has no hydrogen or pores, so a deposited film may be denser or lighter. This composition may crystallise or unmix when it is really melted. In tests r²SCAN-D3 lowered the potential's resting cells by 20 to 75 meV/atom, so the potential's structures are approximate.", "check_against_measurements": "None of these values has been checked against measurements.", "atoms_in_the_cell": {"As": 40, "Se": 42}, "shows_crystalline_order": false, "formation_energy_ev_per_atom": -0.01, "r2scan_gap_ev": 1.072, "r2scan_gap_without_tail_states_ev": 1.58, "hse06_gap_ev": 1.47, "hse06_gap_without_tail_states_ev": 2.045, "relaxation": {"converged": true, "steps": 23, "energy_change_ev": -1.937, "largest_force_left_ev_per_angstrom": 0.061}, "structure_from_the_learned_potential": {"cubic_cell_side_angstrom": 13.492, "positions_angstrom": {"As": [[8.775, 9.497, 11.052], [9.773, 9.604, 8.771], [0.48, 6.604, 1.559], [0.074, 13.365, 10.233], [11.055, 8.993, 11.888], [10.996, 2.273, 8.662], [4.82, 9.323, 11.782], [9.069, 3.844, 8.856], [8.793, 10.894, 3.231], [4.172, 10.211, 6.082], [8.217, 7.118, 10.467], [12.479, 12.587, 2.426], [7.347, 11.298, 0.075], [6.401, 11.41, 5.855], [4.781, 6.026, 4.762], [6.632, 7.95, 2.87], [6.948, 1.544, 7.605], [1.907, 9.036, 9.716], [2.469, 6.664, 12.251], [5.675, 2.758, 4.51], [2.486, 1.792, 7.075], [2.808, 1.373, 3.674], [10.171, 13.379, 1.15], [1.797, 12.427, 8.638], [4.612, 3.763, 12.036], [11.18, 5.655, 4.0], [8.639, 13.219, 7.65], [10.243, 2.602, 12.102], [2.743, 0.966, 12.013], [7.358, 2.351, 9.922], [11.645, 11.36, 12.594], [3.348, 13.178, 1.939], [9.381, 12.943, 4.536], [9.941, 4.793, 13.301], [12.035, 3.592, 2.83], [0.787, 4.127, 5.488], [6.858, 6.761, 13.298], [9.903, 0.29, 9.73], [3.679, 9.744, 3.668], [2.259, 7.344, 6.387]], "Se": [[3.501, 0.614, 8.957], [8.394, 3.208, 6.642], [4.632, 0.626, 5.075], [2.435, 6.696, 9.808], [5.201, 11.599, 12.512], [9.334, 1.247, 2.933], [6.922, 11.628, 8.241], [4.159, 9.948, 9.539], [11.714, 7.152, 2.191], [0.989, 3.545, 7.852], [8.479, 7.763, 1.308], [0.084, 6.453, 12.657], [4.693, 4.158, 6.252], [5.07, 6.783, 1.415], [8.775, 7.485, 8.149], [12.603, 2.501, 4.901], [12.209, 10.479, 1.3], [11.705, 1.443, 0.104], [4.076, 3.191, 2.752], [0.398, 11.522, 11.76], [12.864, 6.095, 5.668], [1.917, 8.188, 4.13], [4.79, 7.845, 6.605], [5.567, 3.961, 9.789], [5.04, 1.456, 12.613], [11.727, 12.404, 8.992], [7.135, 6.083, 4.32], [0.743, 4.261, 2.125], [7.566, 4.441, 13.402], [1.256, 9.286, 7.355], [11.65, 12.101, 4.628], [8.183, 13.48, 13.052], [8.084, 9.774, 5.28], [12.09, 3.099, 10.628], [10.282, 6.096, 11.264], [2.636, 9.034, 12.801], [1.584, 0.721, 0.673], [6.657, 11.627, 2.398], [2.079, 11.505, 3.147], [11.9, 8.83, 9.655], [0.932, 13.475, 6.664], [2.266, 3.289, 11.547]]}}, "structure_relaxed_by_dft": {"cubic_cell_side_angstrom": 13.492, "positions_angstrom": {"As": [[8.643, 9.495, 10.921], [9.886, 9.529, 8.76], [0.826, 6.325, 1.461], [13.381, 13.31, 10.449], [10.782, 8.943, 12.116], [10.641, 2.446, 8.498], [4.547, 9.146, 11.766], [8.746, 4.044, 8.635], [8.806, 11.268, 2.95], [4.422, 10.109, 6.091], [7.893, 7.156, 10.328], [12.459, 12.731, 2.58], [6.96, 10.995, 13.383], [6.644, 11.217, 5.914], [4.889, 6.305, 4.691], [6.774, 8.288, 2.872], [6.659, 1.473, 7.95], [1.617, 9.017, 9.652], [2.16, 6.299, 11.868], [6.227, 3.233, 4.278], [2.471, 1.515, 6.981], [3.509, 1.662, 3.528], [10.462, 0.158, 1.324], [1.429, 12.317, 8.732], [4.468, 3.562, 12.235], [11.469, 5.781, 4.142], [8.383, 13.234, 7.767], [10.289, 2.581, 12.099], [2.671, 0.703, 12.091], [7.247, 2.687, 10.076], [11.515, 11.343, 12.732], [3.703, 13.262, 1.971], [9.123, 13.218, 4.45], [10.09, 4.931, 12.989], [12.131, 3.647, 3.021], [0.88, 4.026, 5.697], [7.435, 6.935, 13.42], [9.738, 0.423, 9.738], [3.877, 9.857, 3.676], [2.07, 7.407, 6.254]], "Se": [[3.351, 0.273, 8.855], [8.21, 2.634, 6.513], [5.498, 1.0, 4.765], [1.85, 6.593, 9.51], [4.513, 11.237, 12.909], [9.441, 1.571, 2.992], [7.067, 11.223, 8.289], [3.923, 9.812, 9.503], [12.287, 7.206, 2.455], [1.2, 3.346, 7.987], [8.809, 8.094, 1.588], [13.378, 6.176, 12.707], [4.832, 4.327, 6.01], [5.38, 7.227, 1.079], [8.637, 7.597, 8.043], [12.683, 2.427, 4.995], [12.098, 10.582, 1.447], [11.907, 1.654, 0.12], [4.667, 3.418, 2.344], [0.275, 11.398, 11.868], [12.836, 5.882, 6.133], [1.969, 8.366, 4.037], [4.656, 7.785, 6.734], [5.317, 4.102, 9.979], [5.023, 1.186, 12.39], [11.533, 12.402, 9.186], [7.227, 6.366, 4.313], [0.915, 4.147, 2.364], [7.854, 4.595, 0.322], [1.157, 9.322, 7.253], [11.414, 12.418, 4.706], [8.061, 12.695, 12.358], [8.401, 9.849, 4.912], [11.961, 3.088, 10.454], [9.809, 5.655, 10.669], [2.338, 8.606, 12.581], [1.749, 0.609, 0.871], [6.583, 11.756, 2.243], [2.679, 11.965, 3.755], [11.81, 8.6, 9.99], [0.65, 13.435, 6.743], [2.17, 3.054, 11.707]]}}, "run_times": ["a learned potential's quench at 0.5 K/ps in LAMMPS, 4 melts to a run, 4 runs (400 atoms): 6,264 to 7,382 s each on 4 vCPUs (AMD EPYC).", "a learned potential's quench of 6 small cells in LAMMPS (81 atoms): 332 s on 4 vCPUs (AMD EPYC).", "r²SCAN-D3 relaxation, 6 runs (81 to 82 atoms): 184 to 358 s each on 16 vCPUs (AMD EPYC, Intel Xeon).", "r²SCAN-D3 single point, 6 runs (81 to 82 atoms): 10 to 24 s each on 16 vCPUs (AMD EPYC, Intel Xeon).", "HSE06 single point, 6 runs (81 to 82 atoms): 26 to 76 s each on 16 vCPUs (AMD EPYC, Intel Xeon)."]}